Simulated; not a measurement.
{"reaction": "IrCl(CO)3 + SiH4 → IrH(SiH3)Cl(CO)3", "what": "Oxidative addition in the gas: the metal inserts into the Si–H bond of SiH4.", "about": "One reaction of two uncharged molecules in the gas. The first is a precursor for atomic layer or chemical vapour deposition, a fragment of one or the product of its earlier exchanges, and the other a co-reactant, etchant, by-product or radical that it may meet. Such reactions run where doses overlap, and are only analogues of those on a surface. The reaction was listed by rule, so the same pair may react faster in another way, and its molecules may never have been made. Each is taken as a monomer, though some, such as BH3 and many of Al's, dimerise. Formulas show which atoms are joined, and no multiple bonds.", "method": {"program": "PySCF 2.15.1, in Gaussian basis sets with density fitting. Elements beyond Kr have scalar-relativistic core potentials, and lighter ones no relativity.", "search": "The learned potential OrbMol-v2 searched each molecule's shapes, conformers and spins. It sought the path from random guesses with the bonds half made, and by drawing the free molecules together, and followed each saddle down on both sides. Isomers of one complex are taken to interconvert freely.", "structures": "The lowest few forms of each molecule and the lowest path's saddles were relaxed in ωB97X-D3(BJ), in def2-TZVP with def2-SVP on C and H. So were that path's intermediates, and the reactants' complex and the deepest one where the potential binds them by over 34 kJ/mol, in one whole spin. That functional also gave the harmonic vibrations (by finite differences), the dipoles, the Mayer bond orders and the Hirshfeld charges, whose free atoms are spherical, spin-restricted Hartree–Fock ones.", "energies": "Single points on those structures in def2-TZVPD, with no counterpoise correction. ωB97M-V is the main method, and each molecule has the spin that is lowest in it. Open shells are unrestricted, and so is a singlet saddle, pair's complex or molecule with a partly filled d shell, where ωB97X-D3(BJ) finds that lower. Those states were tested for stability only in that functional, from which the others start. The d⁰ molecules of Cr, Ru and Os were tested too, unless a doubt says otherwise, but are taken as open shells only where all four functionals prefer that by 8 kJ/mol or more, since exact exchange favours it. Other singlet molecules are restricted and untested. r²SCAN has no exact exchange, and usually puts barriers too low. Spin–orbit coupling is left out, but for the levels of free O, OH and halogen atoms, which are from separate first-order PBE0 runs in our DFT code.", "CCSD(T)": "On restricted Hartree–Fock orbitals with a frozen core, in def2-TZVPP, plus MP2's change on going to def2-QZVPP. It isn't extrapolated to a complete basis. Transition metals' outer s and p shells, and the d shells of Ga to Br and In to I, are correlated in these valence bases with no counterpoise correction, which overbinds their saddles and complexes (by up to 26 kJ/mol, or 39%, in a few tests in MP2).", "thermal_terms": "Ideal gases at 1 bar, of rigid rotors with unscaled harmonic vibrations, each in one conformer. The entropy of modes under about 100 cm⁻¹ is damped by Grimme's formula. All the methods share these terms.", "rates": "Transition-state theory from the free reactants over each saddle, with Eckart's tunnelling. That is in series with their meeting, as hard spheres 5 Å across, and with the products' parting, by detailed balance with such a meeting (or for a single product, with its falling apart at kT/h). They're forward rates, in the limit of high pressure, with any complex in a steady state. An error of 10 kJ/mol changes one eightfold at 300 °C. The shared entropies' error can be tenfold too, and isn't in the spread."}, "known_errors": ["Against measurements on small molecules, ωB97M-V missed three of our five marks. Its reaction enthalpies are off by 7 kJ/mol on average (8%) in 27 cases with no transition metal, which passed, and by 20 (24%) in 14 with one, which missed. Its 16 rates of abstraction are off threefold on average, which passed. Its 12 other rates are off twentyfold, and their changes between like cases by 106%, which missed. The worst are its only two of transition metals: Ti(NMe2)4 with NH3 is ten million times too slow, for no known reason, and Fe(CO)4 with H2, which changes spin, 20,000 times too fast. Its 20 activation energies are off by 7 kJ/mol (42%), which missed. In that order CCSD(T), which lacks that Ti case, is off by 6%, 16%, elevenfold, eightfold and 21%. Four more cases have no calculated rate. Nearly all the rates are of silanes and germanes, and none is of Mo, W, Ru, Rh or Ir, nor of an exchange between centres, a silylation, an addition to an oxo or a transfer of O.", "In 47 random cases with a rate, most of them small, a separate search from other random starts gave one over ten times higher in 1 (2%), by 300,000 times, and over ten times lower in 2.", "DFT refines only the potential's lowest saddle for a stage, unless that fails. "], "molecules": {"IrCl(CO)3": {"spin": "singlet", "charges_e": ["Ir -0.00"], "dipole_D": 2.78, "symmetry_number": 2}, "SiH4": {"spin": "singlet", "reacting_bonds": ["Si–H 1.48 Å, order 0.96"], "charges_e": ["Si +0.29"], "dipole_D": 0.0, "symmetry_number": 12}, "IrH(SiH3)Cl(CO)3": {"spin": "singlet", "reacting_bonds": ["Ir–Si 2.41 Å, order 0.74", "Ir–H 1.61 Å, order 0.77"], "charges_e": ["Ir +0.05"], "dipole_D": 4.16, "symmetry_number": 1}}, "the_parted_bond_in_the_product": "Si–H 2.64 Å, order 0.10", "reaction_enthalpy_at_298_K_kJ_mol": {"ωB97M-V": -60.3, "PW6B95-D3(BJ)": -39.7, "PBE0-D3(BJ)": -55.1, "r²SCAN-D4": -50.4, "CCSD(T)": -53.7, "range": "20.6 kJ/mol, 40% of their mean size", "signs": "agree"}, "of_which_zero_point_kJ_mol": 8.8, "reaction_entropy_at_298_K_J_mol_K": -138.3, "ωB97M-V_reaction_free_energy_at_1_bar_kJ_mol": {"100 °C": -8.5, "200 °C": 5.5, "300 °C": 19.2, "400 °C": 32.8}, "paths": [{"whole_spin": "singlet", "tries": 192, "path": "The lowest found. A lower one may exist.", "stages": [{"saddle_between": "the reactants' complex and the product, by descents in DFT", "imaginary_mode_cm-1": "48i", "enthalpy_over_the_free_reactants_at_298_K_kJ_mol": {"ωB97M-V": 13.4, "PW6B95-D3(BJ)": 16.9, "PBE0-D3(BJ)": 5.9, "r²SCAN-D4": 5.5, "CCSD(T)": 14.8, "range": "11.4 kJ/mol, 101% of their mean size", "signs": "agree"}, "of_which_zero_point_kJ_mol": 3.6, "entropy_at_298_K_J_mol_K": -133.4, "parting": ["Si–H 1.53 Å, order 0.82"], "forming": ["Ir–Si 2.99 Å, order 0.13", "Ir–H 1.97 Å, order 0.11"], "charge_on_the_first_reactants_atoms_e": -0.03, "structure_Å": "Ir 0.00 0.00 0.00; C -0.47 -1.05 1.49; O -0.75 -1.68 2.39; C 1.74 0.42 0.72; O 2.75 0.75 1.13; C -1.83 0.60 -0.29; O -2.86 1.04 -0.44; Cl 0.58 1.41 -1.81; Si 1.36 -2.18 -1.52; H 1.72 -2.95 -0.31; H 0.02 -1.47 -1.31; H 1.06 -3.12 -2.63; H 2.45 -1.25 -1.91"}]}], "rates": {"°C": [100, 200, 300, 400], "log10_rate_constant_cm3_per_molecule_and_s": {"ωB97M-V": [-15.3, -14.8, -14.4, -14.2], "PW6B95-D3(BJ)": [-15.8, -15.2, -14.8, -14.4], "PBE0-D3(BJ)": [-14.3, -14.0, -13.8, -13.6], "r²SCAN-D4": [-14.2, -13.9, -13.7, -13.6], "CCSD(T)": [-15.5, -15.0, -14.6, -14.3], "range": [1.6, 1.3, 1.1, 0.8]}, "ωB97M-V_log10_chance_per_collision": [-5.9, -5.5, -5.2, -4.9], "ωB97M-V_limited_at_300_°C_by": "a saddle", "ωB97M-V_tunnelling_factor_at_the_highest_saddle": [1.0, 1.0, 1.0, 1.0]}, "doubts": ["A single product has to lose its energy in collisions, so at a reactor's low pressure the rate can be far lower, or the product may fall apart in another way."], "run_times": ["search over shapes, conformers and spins, with the learned potential OrbMol-v2, 3 runs (5 to 13 atoms): 13 to 48 s each on 4 vCPUs (AMD EPYC, Intel Xeon).", "ωB97X-D3(BJ) relaxations and vibrations, and single points in four functionals, in PySCF (8 atoms): 3,676 s on 16 vCPUs (Intel Xeon).", "ωB97X-D3(BJ) relaxations and vibrations, and single points in four functionals, in PySCF (5 atoms): 24 s on 4 vCPUs (AMD EPYC).", "ωB97X-D3(BJ) relaxations and vibrations, and single points in four functionals, in PySCF (13 atoms): 2,913 s on 8 vCPUs (AMD EPYC).", "search for a reaction's path, with the learned potential OrbMol-v2, 2 runs (13 atoms): 303 to 374 s each on 16 vCPUs (Intel Xeon).", "ωB97X-D3(BJ) saddle search and vibrations, and single points in four functionals, in PySCF (13 atoms): 3,462 s on 8 vCPUs (Intel Xeon).", "CCSD(T) in a triple-zeta basis, and MP2 in that and a quadruple-zeta one, in PySCF, 2 runs (13 atoms): 2,979 to 3,538 s each on 32 vCPUs (AMD EPYC).", "CCSD(T) in a triple-zeta basis, and MP2 in that and a quadruple-zeta one, in PySCF (8 atoms): 1,254 s on 16 vCPUs (AMD EPYC).", "CCSD(T) in a triple-zeta basis, and MP2 in that and a quadruple-zeta one, in PySCF (5 atoms): 38 s on 4 vCPUs (AMD EPYC)."]}